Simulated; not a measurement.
{"property": "how strain changes a point defect's energies", "host": "zinc-blende GaP", "formula": "GaP", "defect": "an interstitial H", "symbol": "H_i", "method": "Plane-wave PAW DFT, in a supercell of 256 sites with one k-point away from Γ, Gaussian smearing of 0.01 eV and no symmetry, at 0 K and without vibrations, dispersion or spin–orbit coupling. Each charge starts from its own lowest site, structure and spin, which a search of many sites, rebonded shapes and random moves had found in r²SCAN and HSE06, without strain and with an older build. HSE06 relaxed the atoms to 0.005 eV/Å without strain, and to 0.01 at each strain of the series. DD-r²SCAN and r²SCAN each moved the atoms again, without strain. Each method has its own lattice and elastic constants, and its cutoff's middle is 510 eV in HSE06, 570 eV in DD-r²SCAN and 570 eV in r²SCAN. DD-r²SCAN is a dielectric-dependent global hybrid on r²SCAN, whose 10.7% of exact exchange is the inverse of r²SCAN's optical permittivity. G₀W₀ gives only the slope of the host's gap, on r²SCAN's orbitals and lattice and among 6×6×6 k-points. Each relaxed cell was searched for lower electronic states. A strained one starts from the unstrained structure and magnetic order, so another form may come lower under strain. Dipoles come from the stress less the perfect supercell's, averaged over the defect's own symmetry. Charged formation energies have Kumagai and Oba's correction, with r²SCAN's static permittivity and its slope in the strain. Their dipoles take the band edge's own slope, in place of the program's estimated offset.", "known_error": "Against measurements, and as a share of their mean size, HSE06 missed the volumes of 12 dopants in Si, Ge, GaAs and diamond by 20% on average, the pressure shifts of 16 levels in Si, Ge, GaAs and InP by 19%, and the traceless dipoles of 6 defects in Si and diamond by 26%, with every clear sign right. Most of those levels' shifts are largely the band's own. No other host was checked, and so no oxide or nitride.", "definitions": "Strain and stress are positive in tension. The conventional cell's a lies along x and its b in the plane of x and y, and tensors are listed as xx, yy, zz, yz, xz and xy. The elastic dipole is minus the formation energy's slope in the strain, with the atoms' chemical potentials fixed. The relaxation volume is that energy's slope in the pressure, where 1 Å³ is 6.24 meV/GPa. It's the crystal's change of volume at a fixed number of sites. An atom's listed neighbours are only its nearest, and may leave out bonds that are over about a tenth longer. A charged defect's values depend on where its electrons go, and have the Fermi level tied to the valence band's top unless they name the conduction band. Where a strain splits either edge, dipoles and slopes take its mean, while the series takes the highest valence state and the lowest conduction one. Under biaxial strain the crystal is a film on the named plane with a free face, and under uniaxial stress a bar along the named direction with free sides, both by linear elasticity. Slopes are for the printed orientation under each equivalent plane or direction. The series takes at each sign the one that lowers the energy most, as if the defect could turn. Each charge is oriented and turned by itself, so the difference of two charges' printed slopes needn't be a level's.", "notes": ["At a biaxial strain of -2% in HSE06, the charge +1 may have changed its form, as an atom moved 0.34 Å."], "host_crystal": {"space_group": "F-43m", "a_b_c_Å": {"HSE06": [5.465, 5.465, 5.465], "DD-r²SCAN": [5.444, 5.444, 5.444], "r²SCAN": [5.452, 5.452, 5.452]}, "volume_per_atom_Å3": {"HSE06": 20.4, "DD-r²SCAN": 20.17, "r²SCAN": 20.26}, "bulk_modulus_GPa": {"HSE06": 88, "DD-r²SCAN": 91, "r²SCAN": 88}, "elastic_constants_in_HSE06_GPa": {"C11": 142, "C12": 61, "C44": 72}, "band_gap_eV": {"HSE06": 2.27, "DD-r²SCAN": 2.35, "r²SCAN": 1.85}, "gap_under_pressure_meV_per_GPa": {"HSE06": -19.7, "DD-r²SCAN": -18.0, "r²SCAN": -19.1, "G₀W₀": -13.3}, "dipole_to_add_per_unit_charge_for_the_conduction_band_in_HSE06_eV": [-1.7, -1.7, -1.7, 0.0, 0.0, 0.0]}, "states": [{"charge": 1, "net_spin_μB": 0, "structure_in_HSE06": {"point_group_within_0.04_Å": "3m", "in_words": "One H lies between the sites, with 1 P at 1.42 Å and 1 Ga at 1.92 Å. The host's other largest moves are Ga by 0.60 Å and P by 0.37 Å.", "nearest_atoms_Å": ["H 0.00 0.00 0.00", "P 0.82 -0.82 0.82", "Ga -1.11 1.11 -1.10"]}, "Bader_charges_and_volumes_in_HSE06": "H -0.55 e and 7.8 Å³; the perfect host's Ga +0.97 e and 14.6 Å³; the perfect host's P -0.97 e and 26.2 Å³", "elastic_dipole_eV": {"HSE06": [6.5, 6.5, 6.5, -1.6, 1.6, -1.6], "DD-r²SCAN": [6.5, 6.5, 6.5, -1.6, 1.6, -1.6], "r²SCAN": [6.4, 6.4, 6.4, -1.6, 1.6, -1.6]}, "relaxation_volume_Å3": {"HSE06": 11.8, "DD-r²SCAN": 11.5, "r²SCAN": 11.7}, "relaxation_volume_with_the_Fermi_level_at_the_conduction_band_Å3": {"HSE06": 8.6, "DD-r²SCAN": 8.6, "r²SCAN": 8.6}, "slopes_of_the_formation_energy": {"meV_per_%_of_biaxial_strain": {"(0 0 1), (0 1 0), (1 0 0)": {"HSE06": -74, "DD-r²SCAN": -74, "r²SCAN": -74}}, "meV_per_%_of_strain_under_uniaxial_stress": {"[1 1 0], [1 0 -1], [0 1 1]": {"HSE06": -19, "DD-r²SCAN": -20, "r²SCAN": -20}, "[1 -1 0], [0 1 -1], [1 0 1]": {"HSE06": -53, "DD-r²SCAN": -53, "r²SCAN": -52}}}}, {"charge": -1, "net_spin_μB": 0, "structure_in_HSE06": {"point_group_within_0.04_Å": "3m", "in_words": "One H lies between the sites, with 1 Ga at 1.74 Å. The host's other largest moves are Ga by 0.51 Å.", "nearest_atoms_Å": ["H 0.00 0.00 0.00", "Ga 1.00 1.00 -1.00"]}, "Bader_charges_and_volumes_in_HSE06": "H -0.51 e and 6.6 Å³", "elastic_dipole_eV": {"HSE06": [1.2, 1.2, 1.2, 0.7, 0.7, -0.7], "DD-r²SCAN": [1.4, 1.4, 1.4, 0.7, 0.7, -0.7], "r²SCAN": [1.3, 1.3, 1.3, 0.7, 0.7, -0.7]}, "relaxation_volume_Å3": {"HSE06": 2.3, "DD-r²SCAN": 2.5, "r²SCAN": 2.3}, "relaxation_volume_with_the_Fermi_level_at_the_conduction_band_Å3": {"HSE06": 5.4, "DD-r²SCAN": 5.3, "r²SCAN": 5.4}, "slopes_of_the_formation_energy": {"meV_per_%_of_biaxial_strain": {"(0 0 1), (0 1 0), (1 0 0)": {"HSE06": -14, "DD-r²SCAN": -16, "r²SCAN": -15}}, "meV_per_%_of_strain_under_uniaxial_stress": {"[1 1 0], [1 0 -1], [0 1 -1]": {"HSE06": 0, "DD-r²SCAN": 0, "r²SCAN": 0}, "[1 -1 0], [0 1 1], [1 0 1]": {"HSE06": -14, "DD-r²SCAN": -15, "r²SCAN": -15}}}}], "levels": [{"transition": "(+1/-1)", "above_the_valence_band_eV": {"HSE06": 1.31, "DD-r²SCAN": 1.31, "r²SCAN": 1.02}, "growth_of_its_distance_from_the_valence_band_meV_per_GPa": {"HSE06": -30, "DD-r²SCAN": -28, "r²SCAN": -29}, "growth_of_its_distance_from_the_conduction_band_meV_per_GPa": {"HSE06": 10, "DD-r²SCAN": 10, "r²SCAN": 10}}], "agreement_of_the_methods": "Each of the defect's volumes and slopes has 3 methods. Of the 11 that aren't close to zero, they agree on every sign, and their range is a median 3% of the largest size. They agree on the order of the charges' volumes.", "series_in_HSE06": {"hydrostatic_pressure": {"volume_change_%": [-1.5, 0.0, 1.5], "pressure_GPa": [1.36, 0.0, -1.27], "band_gap_eV": [2.246, 2.271, 2.295], "charge_+1": {"change_in_formation_energy_meV": [98, 0, -95], "the_same_at_the_conduction_band_meV": [72, 0, -71], "mean_distance_from_H_to_its_1_nearest_P_Å": [1.414, 1.416, 1.418]}, "charge_-1": {"change_in_formation_energy_meV": [18, 0, -21], "mean_distance_from_H_to_its_1_nearest_Ga_Å": [1.75, 1.735, 1.725]}, "(+1/-1)_above_the_valence_band_eV": [1.272, 1.312, 1.349]}, "biaxial_strain_on_(0 0 1)_unless_another_is_named": {"strain_%": [-2.0, -1.0, 0.0, 1.0, 2.0], "stress_GPa": [-3.21, -1.55, 0.0, 1.46, 2.82], "volume_change_per_unit_strain": 1.14, "band_gap_eV": [2.047, 2.16, 2.271, 2.114, 1.96], "rise_of_the_valence_top_beyond_its_mean_slope_meV": [82, 39, 0, 71, 138], "what_spin–orbit_coupling_would_add_to_that_rise_meV": [-1, -1, 0, -19, -24], "charge_+1": {"change_in_formation_energy_meV": [208, 107, 0, -6, -22], "the_same_at_the_conduction_band_meV": [-16, -4, 0, -164, -333], "mean_distance_from_H_to_its_1_nearest_P_Å": [1.418, 1.416, 1.416, 1.419, 1.421]}, "charge_-1": {"change_in_formation_energy_meV": [-53, -25, 0, -85, -167], "mean_distance_from_H_to_its_1_nearest_Ga_Å": [1.753, 1.744, 1.735, 1.727, 1.717]}, "(+1/-1)_above_the_valence_band_eV": [1.182, 1.246, 1.312, 1.273, 1.24]}, "uniaxial_stress_along_[1 1 0]_unless_another_is_named": {"strain_%": [-1.0, 0.0, 1.0], "stress_GPa": [-1.5, 0.0, 1.44], "volume_change_per_unit_strain": 0.56, "band_gap_eV": [2.176, 2.271, 2.184], "rise_of_the_valence_top_beyond_its_mean_slope_meV": [60, 0, 34], "what_spin–orbit_coupling_would_add_to_that_rise_meV": [-17, 0, -6], "charge_+1": {"direction": ["[1 1 0]", null, "[1 -1 0]"], "change_in_formation_energy_meV": [80, 0, -22], "the_same_at_the_conduction_band_meV": [-16, 0, -110], "mean_distance_from_H_to_its_1_nearest_P_Å": [1.417, 1.416, 1.418]}, "charge_-1": {"direction": ["[1 1 0]", null, "[1 -1 0]"], "change_in_formation_energy_meV": [-62, 0, -49], "mean_distance_from_H_to_its_1_nearest_Ga_Å": [1.739, 1.735, 1.731]}, "(+1/-1)_above_the_valence_band_eV": [1.241, 1.312, 1.299]}}, "run_times": ["HSE06 relaxation and search for lower states of the perfect supercell, in the DFT code (256 atoms): 81 s on one H100.", "HSE06 relaxation and search for lower states, in the DFT code, 2 runs (257 atoms): 80 to 91 s each on one H200.", "HSE06 relaxations and searches for lower states under strain of the perfect supercell, in the DFT code, 3 runs (256 atoms): 134 to 250 s each on one H200.", "HSE06 relaxations and searches for lower states under strain of the perfect supercell, in the DFT code (256 atoms): 145 s on one H100.", "HSE06 relaxations and searches for lower states under strain, in the DFT code (257 atoms): 633 s on one H100.", "HSE06 relaxations and searches for lower states under strain, in the DFT code (257 atoms): 597 s on one H200.", "DD-r²SCAN relaxation and search for lower states of the perfect supercell, in the DFT code (256 atoms): 99 s on one H200.", "DD-r²SCAN relaxation and search for lower states, in the DFT code, 2 runs (257 atoms): 101 to 106 s each on one H200.", "r²SCAN relaxation and search for lower states of the perfect supercell, in the DFT code (256 atoms): 223 s on 32 vCPUs (AMD EPYC).", "r²SCAN relaxation and search for lower states, in the DFT code, 2 runs (257 atoms): 166 to 179 s each on 32 vCPUs (AMD EPYC)."]}